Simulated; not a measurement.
{"formula": "RaPb4S5", "space_group": "Immm", "property": "band gap", "method": {"name": "HSE06, without phonons or spin–orbit coupling, but for the values that name the coupling", "program": "dft", "known_error": "In our tests on 56 compounds of Tl, Pb or Bi, HSE06 without spin–orbit coupling missed the measured gap by 0.5 eV on average, and was usually too wide."}, "notes": ["HSE06's band edges were sought on its k-mesh, at points where the ground state's bands lie at or near their edges, and where its own levels pointed to a narrower gap. So a place that symmetry doesn't fix is usually taken from those bands, and is only rough.", "The change that spin–orbit coupling makes to the gap is from HSE06 made self-consistent with it.", "In our tests on 16 gaps under 4 eV, HSE06 with the coupling was 0.2 eV narrower than measured on average, and it can be 1 eV narrower in an ionic crystal.", "Coordinates of k are in the reciprocal axes of the conventional cell.", "The remaining notes are on the crystal's structure and ground state.", "Nearly all the compounds of Ra from which the hull is built are copies of like elements' compounds, so a missing competing phase is likelier than usual."], "structure": {"cell": {"a": 4.271, "b": 6.098, "c": 21.562}, "sites": [["Ra", "2a", 0, 0, 0], ["Pb", "4i", 0, 0, 0.2032], ["Pb", "4i", 0, 0, 0.3966], ["S", "2d", 0.5, 0, 0.5], ["S", "4j", 0.5, 0, 0.1106], ["S", "4j", 0.5, 0, 0.3033]], "relaxed_in": "r²SCAN+rVV10", "starting_structure": "a guess, made by putting other elements into another crystal's structure, with its cell estimated from like compounds, by learned potentials and a fit to DFT's volumes"}, "values": {"band_gap_eV": 1.58, "gap_type": "indirect", "valence_top_at": "zone-boundary point k = (0.5, 0.5, 0.5)", "conduction_bottom_at": "near k = (0, 0.44, 1)", "least_direct_gap_eV": 1.67, "least_direct_gap_at": "near k = (0, 0.5, 0)", "band_gap_with_spin_orbit_eV": 0.99, "least_direct_gap_with_spin_orbit_eV": 1.03}, "ground_state": {"method": "r²SCAN+rVV10", "program": "dft", "energy_above_hull_meV_per_atom": 23, "band_gap_eV": 1.31, "band_gap_with_spin_orbit_eV": 0.73, "magnetic_order": "none"}, "run_times": {"this_property": ["HSE06 single point with band energies (10 atoms, 64 k-points, bands at 5 k-points): 24 s on 32 vCPUs (Intel Xeon).", "HSE06 single point with band energies (10 atoms, 15 k-points, bands at 4 k-points): 13 s on 16 vCPUs (Intel Xeon).", "HSE06+SOC single point with band energies (10 atoms, 15 k-points, bands at 4 k-points): 6.0 min on 32 vCPUs (Intel Xeon).", "Together these used 3.5 vCPU-hours."]}}